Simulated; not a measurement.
{"formula": "Rb4Hg3F12", "space_group": "R-3m", "property": "magnetic ground state among collinear orders", "method": {"name": "r²SCAN", "program": "dft", "known_error": "On oxides and halides that come out as metals without a U in our tests, it told rightly whether a magnet has a net moment or is an antiferromagnet in 25 of 44, and gave moments to 32 of 38 that have no magnetic order. Its competing phases and elements may have used any of our builds. Put on one zero, their energies agreed within 0.13 meV per atom in nine of ten, but about one magnetic run in fifty ended in another state."}, "notes": ["The moments are spins alone, and a site's is that within a sphere whose radius is about 0.4 of its atom's shortest bond.", "A label such as Hg2 counts that element's sites, in the structure's order.", "The values with spin–orbit coupling rest on a further run, with no atom moved and the spins started along c. All the others leave it out.", "Without a U, r²SCAN can turn an insulating oxide or halide with moments into a metal.", "r²SCAN can give a metal moments that are too large, or that the real one lacks, and can choose the wrong order."], "caution": "Some of these results are doubtful; see the notes after them.", "values": {"magnetic_order": "antiferromagnetic", "kind_of_order_is_decided_in_this_method": true, "net_moment_μB_per_formula_unit": 0.0, "site_moments_μB": {"Hg2": [0.15, -0.15], "F1": [0.1, -0.1], "F2": [0.04, -0.04]}, "with_spin_orbit": {"sizes_of_spin_moments_μB": {"Hg": {"from": 0.0, "to": 0.14}}}, "without_it_on_the_same_k_points": {"sizes_of_spin_moments_μB": {"Hg": {"from": 0.0, "to": 0.15}}}, "list_of_orders": [{"order": "the ground state's order (spins opposed in all of the Hg2–Hg2 pairs at 4.56 Å and all at 6.40 Å)", "energy_meV_per_magnetic_atom": -19.8}, {"order": "spins opposed in none of the Hg2–Hg2 pairs at 4.56 Å and all at 6.40 Å", "energy_meV_per_magnetic_atom": -17.5}, {"order": "no moments", "energy_meV_per_magnetic_atom": -9.7}, {"order": "spins opposed in all of the Hg2–Hg2 pairs at 4.56 Å and none at 6.40 Å", "energy_meV_per_magnetic_atom": 0.0}, {"order": "parallel spins", "energy_meV_per_magnetic_atom": 0}]}, "structure": {"cell": {"a": 6.258, "c": 29.556}, "sites": [["Rb", "6c", 0, 0, 0.1361], ["Rb", "6c", 0, 0, 0.2864], ["Hg", "3a", 0, 0, 0], ["Hg", "6c", 0, 0, 0.4226], ["F", "18h", 0.1575, 0.8425, 0.2117], ["F", "18h", 0.1642, 0.8358, 0.6247]], "relaxed_in": "r²SCAN", "starting_structure": "a guess, made by putting other elements into another crystal's structure, and relaxing or resizing it with learned potentials"}, "ground_state": {"method": "r²SCAN", "program": "dft", "energy_above_hull_meV_per_atom": 7}, "notes_on_the_results": {"notes": ["By their coarse meshes of k-points, the list's energies can be several meV off.", "Spins are opposed in all of the Hg2–Hg2 pairs at 4.57 Å and in none at 6.26 Å. The spins form alternating (001) layers, 4.6 to 5.3 Å apart.", "This is the lowest state found from 13 collinear starts. The list's distances and energies, per magnetic atom, are from rougher runs with fewer k-points, on the structure relaxed from parallel spins. With the two compared states relaxed and with the full k-points, this state lies 22 meV per magnetic atom below parallel spins. The atoms that count as magnetic here are 2/3 of the Hg.", "The Hg ions lie on a symmetry axis and, by a rough count from the net moment, may have their d level partly filled. Uniform strains that split it led to no clearly lower state, but no run started from a Jahn–Teller distortion that alternates from ion to ion. So r²SCAN could have missed a gap that needs such a distortion, or an order of the orbitals or charges."]}}